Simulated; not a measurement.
{"formula": "RaMn2Sb2", "space_group": "I4/mmm", "property": "effective masses", "method": {"name": "r²SCAN+rVV10 without spin–orbit coupling or phonons, as the bare bands' conductivity masses, averaged over each edge's carriers at 300 K", "program": "The DFT code and BoltzTraP2 26.3.1", "known_error": "We have no test on magnets, whose masses depend strongly on the functional."}, "notes": ["A carrier's mass is the harmonic mean over directions.", "The distance to the next band is the least at one k-point, among the states within 0.1 eV of the edge.", "Spin–orbit coupling on its heavy atoms can change the masses markedly.", "The moments are held in their order, which a real crystal may have lost at 300 K. Another order, even of nearly the same energy, can halve or double a heavy mass.", "Coordinates of k are in the reciprocal axes of the conventional cell.", "The remaining notes are on the crystal's structure and ground state.", "Nearly all the compounds of Ra from which the hull is built are copies of like elements' compounds, so a missing competing phase is likelier than usual.", "Without a U, the gap in r²SCAN+rVV10 of a compound with moments on an open d shell can be several times too narrow.", "r²SCAN+rVV10 can choose the wrong magnetic order, or give one to a crystal that really has none."], "caution": "Some of these results are doubtful; see the notes after them.", "values": {"electron_mass_mₑ": 0.45, "electron_masses_by_direction_mₑ": {"in the ab plane": 0.4, "along c": 0.58}, "electron_density_of_states_mass_mₑ": 1.0, "effective_density_of_conduction_states_at_300_K_per_cm3": 2.6e+19, "conduction_bottom_at": "near k = (0, 0, 0.65)", "distance_to_the_next_conduction_band_of_its_spin_eV": 0.09, "hole_mass_mₑ": 0.84, "hole_masses_by_direction_mₑ": {"in the ab plane": 1.8, "along c": 0.41}, "hole_density_of_states_mass_mₑ": 1.9, "effective_density_of_valence_states_at_300_K_per_cm3": 6.7e+19, "valence_top_at": "near k = (0.05, 0.05, 0)", "distance_to_the_next_valence_band_of_its_spin_eV": 0.09}, "structure": {"cell": {"a": 4.445, "c": 14.51}, "sites": [["Ra", "2a", 0, 0, 0], ["Mn", "4d", 0, 0.5, 0.25], ["Sb", "4e", 0, 0, 0.361]], "relaxed_in": "r²SCAN+rVV10", "starting_structure": "a guess, made by putting other elements into another crystal's structure, with its cell estimated from like compounds, by learned potentials and a fit to DFT's volumes"}, "ground_state": {"method": "r²SCAN+rVV10", "program": "dft", "energy_above_hull_meV_per_atom": 0, "magnetic_order": "antiferromagnetic"}, "notes_on_the_results": {"notes": ["HSE06 puts the conduction bottom at zone-boundary point k = (0, 0, 1), so the electrons' masses may differ from these."]}, "run_times": {"this_property": ["r²SCAN+rVV10 single point with band energies, 2 runs (5 atoms, 288 k-points, spin-polarised): 34 s (bands at 2 k-points) and 46 s (bands at 48 k-points) on 4 vCPUs (AMD EPYC).", "r²SCAN+rVV10 single point with band energies, 5 runs (5 atoms, 288 k-points, spin-polarised): from 25 s (bands at 207 k-points) to 40 s (bands at 250 k-points) on 16 vCPUs (AMD EPYC), summing to 2.8 min.", "BoltzTraP2, band interpolation and Boltzmann transport (5 atoms, 10 bands, 710 irreducible k-points): 27 s on 4 vCPUs (Intel Xeon).", "Together these used 52 vCPU-minutes."]}}